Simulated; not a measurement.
{"material": "amorphous As₄₂Ge₁₀Ga₇Te₄₁", "family": "chalcogenide glasses", "design": {"Ge": 10, "As": 42, "Sb": 0, "Si": 0, "Ga": 7, "chalcogens": {"Te": 100}}, "nominal_atomic_percent": {"As": 42, "Ge": 10, "Ga": 7, "Te": 41.0}, "method": "One small cell of this glass, which a learned potential quenched from the melt. r²SCAN-D3 in the DFT code relaxed the atoms without spin, in a cell whose volume the potential had set, and HSE06 was run on the result. A gap lies between a cell's highest filled and lowest empty levels at Γ. The gap without tail states leaves about four orbitals per hundred atoms out of each band. The formation energy is from the elements' crystals, with no correction. The quench is many orders of magnitude faster than any real melt's, and the glass has no hydrogen or pores, so a deposited film may be denser or lighter. This composition may crystallise or unmix when it is really melted. In tests r²SCAN-D3 lowered the potential's resting cells by 20 to 75 meV/atom, so the potential's structures are approximate.", "check_against_measurements": "None of these values has been checked against measurements.", "atoms_in_the_cell": {"As": 34, "Ga": 6, "Ge": 8, "Te": 33}, "shows_crystalline_order": false, "formation_energy_ev_per_atom": 0.04, "r2scan_gap_ev": 0.264, "r2scan_gap_without_tail_states_ev": 1.231, "hse06_gap_ev": 0.534, "hse06_gap_without_tail_states_ev": 1.605, "relaxation": {"converged": true, "steps": 13, "energy_change_ev": -1.619, "largest_force_left_ev_per_angstrom": 0.057}, "structure_from_the_learned_potential": {"cubic_cell_side_angstrom": 13.607, "positions_angstrom": {"As": [[7.904, 6.638, 0.104], [7.615, 8.388, 8.955], [0.162, 8.812, 11.424], [0.29, 8.892, 3.944], [13.066, 7.036, 0.406], [9.141, 11.587, 4.312], [1.328, 2.137, 7.113], [8.134, 7.781, 6.627], [8.049, 6.757, 2.595], [2.786, 4.304, 9.459], [2.308, 9.439, 12.52], [8.476, 10.027, 2.516], [7.477, 5.403, 6.745], [2.566, 5.005, 11.83], [9.854, 9.468, 9.364], [0.15, 10.518, 2.037], [2.867, 12.502, 7.335], [2.8, 10.817, 5.505], [10.258, 8.4, 11.559], [11.474, 8.199, 4.204], [9.814, 13.418, 7.418], [3.517, 2.88, 12.727], [6.743, 11.391, 4.87], [2.991, 1.158, 10.82], [7.539, 4.31, 2.738], [0.28, 10.51, 5.825], [2.052, 0.381, 5.548], [4.089, 13.102, 12.32], [8.255, 1.578, 6.559], [0.592, 1.428, 11.224], [2.249, 11.943, 2.059], [0.059, 12.919, 12.45], [0.702, 12.032, 8.412], [9.827, 3.77, 3.595]], "Ga": [[6.263, 8.929, 5.456], [13.229, 3.621, 0.901], [6.347, 13.313, 9.274], [5.959, 12.306, 2.659], [4.326, 1.324, 4.979], [8.554, 1.97, 10.411]], "Ge": [[5.725, 3.31, 11.705], [11.532, 1.466, 8.045], [0.134, 0.765, 8.859], [0.108, 8.584, 7.364], [13.054, 0.396, 1.02], [2.143, 11.849, 13.183], [6.208, 4.99, 4.689], [5.968, 5.663, 11.035]], "Te": [[12.635, 2.507, 5.884], [4.546, 4.527, 1.275], [8.927, 12.949, 9.908], [6.134, 13.476, 6.515], [4.018, 8.934, 6.83], [0.435, 5.304, 8.764], [8.082, 12.218, 1.121], [1.417, 1.963, 1.798], [1.915, 7.815, 0.971], [11.473, 7.623, 8.388], [4.051, 3.869, 5.522], [11.142, 2.065, 0.542], [9.108, 1.288, 4.096], [10.5, 10.046, 5.918], [11.872, 10.549, 11.992], [4.462, 6.281, 9.021], [5.003, 1.102, 2.478], [5.273, 6.847, 13.359], [12.772, 5.551, 2.559], [8.041, 9.087, 12.757], [4.31, 10.365, 1.91], [5.543, 7.311, 3.46], [9.939, 4.826, 5.993], [1.717, 9.26, 9.314], [6.102, 2.366, 9.26], [0.977, 6.388, 6.274], [10.792, 9.019, 1.803], [4.838, 11.53, 10.385], [7.806, 2.375, 12.886], [12.317, 12.501, 3.01], [13.534, 4.892, 12.178], [10.613, 3.312, 9.603], [8.376, 6.122, 10.114]]}}, "structure_relaxed_by_dft": {"cubic_cell_side_angstrom": 13.607, "positions_angstrom": {"As": [[8.043, 6.719, 0.212], [7.609, 8.213, 8.938], [0.232, 8.682, 11.476], [0.328, 9.035, 3.998], [13.421, 6.998, 0.429], [9.038, 11.673, 4.174], [1.334, 2.22, 7.165], [8.128, 7.666, 6.565], [7.978, 6.984, 2.687], [2.609, 4.243, 9.468], [2.329, 9.581, 12.417], [8.492, 10.174, 2.26], [7.186, 5.403, 6.81], [2.654, 4.846, 11.895], [9.779, 9.387, 9.282], [0.192, 10.453, 1.985], [2.815, 12.492, 7.618], [2.747, 10.913, 5.679], [10.298, 8.362, 11.442], [11.486, 8.355, 4.194], [9.825, 0.08, 7.241], [3.496, 2.631, 12.654], [6.641, 11.245, 4.729], [2.889, 1.191, 10.7], [7.693, 4.478, 2.727], [0.279, 10.622, 5.911], [1.976, 0.301, 5.774], [3.966, 13.16, 12.219], [8.291, 1.838, 6.336], [0.507, 1.532, 11.2], [2.241, 11.915, 2.02], [13.472, 13.039, 12.307], [0.726, 12.018, 8.818], [9.905, 4.055, 3.757]], "Ga": [[6.172, 8.866, 5.607], [13.3, 3.617, 1.35], [6.303, 13.137, 9.126], [6.004, 12.353, 2.444], [4.103, 1.254, 4.994], [8.571, 1.943, 10.418]], "Ge": [[5.656, 3.097, 11.647], [11.608, 1.573, 8.04], [0.156, 0.728, 8.847], [0.154, 8.615, 7.388], [12.994, 0.454, 0.947], [1.972, 11.962, 13.125], [6.151, 4.991, 4.614], [5.915, 5.46, 10.974]], "Te": [[12.634, 2.534, 5.857], [4.6, 4.61, 1.252], [8.96, 13.005, 9.658], [6.144, 13.249, 6.389], [3.881, 8.825, 6.828], [0.259, 5.351, 9.064], [8.211, 12.444, 0.979], [1.431, 1.81, 1.854], [2.17, 7.974, 0.912], [11.37, 7.672, 8.059], [3.979, 3.856, 5.435], [11.092, 2.27, 0.859], [9.39, 1.475, 3.909], [10.477, 10.264, 5.782], [11.936, 10.457, 11.722], [4.37, 6.207, 9.058], [5.203, 1.157, 2.671], [5.429, 6.719, 13.338], [13.492, 5.749, 2.785], [8.091, 9.092, 12.709], [4.418, 10.485, 1.558], [5.421, 7.365, 3.529], [9.604, 4.329, 6.408], [1.778, 8.939, 9.39], [6.106, 2.221, 9.158], [0.559, 6.159, 6.419], [10.8, 9.028, 1.722], [4.943, 11.431, 10.485], [7.796, 2.374, 12.872], [12.355, 12.474, 2.905], [0.072, 4.755, 12.464], [10.686, 3.26, 9.805], [8.311, 5.977, 10.145]]}}, "run_times": ["a learned potential's quench at 0.5 K/ps in LAMMPS, 4 melts to a run, 4 runs (400 atoms): 8,189 to 8,250 s each on 4 vCPUs (AMD EPYC).", "a learned potential's quench of 6 small cells in LAMMPS (81 atoms): 294 s on 4 vCPUs (AMD EPYC).", "r²SCAN-D3 relaxation, 6 runs (78 to 81 atoms): 189 to 409 s each on 16 vCPUs (AMD EPYC, Intel Xeon).", "r²SCAN-D3 single point, 6 runs (78 to 81 atoms): 9 to 19 s each on 16 vCPUs (AMD EPYC).", "HSE06 single point, 6 runs (78 to 81 atoms): 28 to 50 s each on 16 vCPUs (AMD EPYC)."]}